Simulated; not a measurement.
{"material": "P-3m1 SrMg₂As₂(0001) on Fd-3m Si(111)", "family": "junctions of semiconductors and insulators", "design": {"substrate": "Si", "film": "SrMg2As2", "fit": 1}, "method": "One abrupt interface between two stoichiometric slabs in vacuum, at 0 K, with the film strained to the substrate. Indices are on the axes of each space group's standard setting. Each crystal was relaxed beforehand in r²SCAN+rVV10 in VASP. The learned potential PET-MAD ranked its faces and endings, and with D3 chose the arrangement, and but for magnetic metals and some other magnets set the film's thinning and inner displacements and each slab's far face, which DFT holds as they are. r²SCAN+rVV10 in our DFT code (PAW, 480 eV, dipole correction) relaxed up to 6 Å on each side of the interface, and the same atoms of each slab alone, for up to three pairs of endings. The values are those of the pair with the highest work of separation less the cost of its two cuts, which is the potential's less what the bare slabs gain in DFT. A bare slab of diamond, Si, Ge or SiC is then run again, as a single point, from parallel and opposed spins on its atoms that lack a fourth neighbour. If that lowers it by over 0.02 J/m², the joined cell is run from the same start. A cell that spin lowers by over 0.005 J/m², and leaves with a force of over 0.3 eV/Å, is relaxed again with it, and each cell's lowest state counts. That is done for the first pair of endings, and for any other that trails it by less than the first's bare slabs gain plus 0.15 J/m², and their ranking then counts each joined cell's gain too. Band edges are those of the unstrained bulk crystals in HSE06, plus any spin–orbit shift, lined up by the atoms' potentials in each slab's middle, and followed to the interface along any field there. The spin–orbit shifts of SrMg₂As₂ are from r²SCAN in VASP.", "check_against_measurements": {"summary": "The valence offsets were compared with published measurements on 103 pairs, whatever face was measured, and the conduction offsets on 40, many of them derived from measured gaps. They were 0.91 and 0.93 eV off (root mean square). Half of the valence offsets were within 0.38 eV, but 19 missed by over 1 eV, and the worst by 3.9 eV. Sorted afterwards, those with a face that is said to be made neutral by a partly filled plane, or with a warning of a field, did no better than predicting no change, and those with a gap of over 6 eV were about 1.2 eV off. The work and the dipole are unchecked. About a fifth of the library was added after this comparison: most of its magnets, ordered alloys and semimetals, every crystal of over 24 atoms, and those with Pr, Nd or a noble gas.", "properties": {"valence offset": {"bar": "missed, with a mean error in a change of 0.92 eV, against a bar of 0.35 and 1.76 for predicting no change", "least_change_taken_as_resolved": "0.95 eV"}, "conduction offset": {"bar": "missed, with a mean error in a change of 0.70 eV, against a bar of 0.35 and 1.42 for predicting no change", "least_change_taken_as_resolved": "0.95 eV"}}}, "known_limit": "Our DFT code often warns that a k-mesh, which is shifted off Γ, lacks the crystal's symmetry. For 107 bulk crystals with that warning, the HSE06 gaps were within 0.1 eV of VASP's. Its effect on the slabs is untested.", "warnings": ["Nothing tests how far the two crystals would react in time, or whether this interface could be grown. Other faces, endings or oxygen contents can give very different values."], "caution": "Some of these results are doubtful; see the notes after them.", "substrate": {"formula": "Si", "space_group": "Fd-3m", "lattice_lengths_A": [5.431, 5.431, 5.431], "face": "(111)", "cells_in_the_ending": 1, "outer_planes_before_relaxing": "Si, Si at 0.8 Å", "hse06_gap_eV": 1.12, "r2scan_rvv10_gap_without_spin_orbit_coupling_eV": 0.72, "spin_orbit_coupling_included": false, "bare_ionisation_energy_eV": 5.17, "bare_electron_affinity_eV": 4.06}, "film": {"formula": "SrMg2As2", "space_group": "P-3m1", "lattice_lengths_A": [4.402, 4.402, 7.389], "face": "(0001)", "cells_in_the_ending": 1, "outer_planes_before_relaxing": "Mg, As at 0.8 Å, Sr at 2.7 Å", "on_the_relaxed_bare_face": "each element's outermost atom lies at a depth of 0.0 Å for Mg, 0.6 Å for As and 2.6 Å for Sr", "note": "The lattice lengths are the unstrained crystal's, and the bare levels the strained film's.", "hse06_gap_eV": 1.86, "r2scan_rvv10_gap_without_spin_orbit_coupling_eV": 1.7, "spin_orbit_coupling_included": true, "bare_ionisation_energy_eV": 4.23, "bare_electron_affinity_eV": 2.38}, "fit": "3 cells of SrMg₂As₂(0001) on 4 of Si(111), with [01-10] along [10-1], in 51.1 Å² and 113 atoms; the film is strained by +0.7% and +0.7% in the plane and −0.3% along its normal", "values": {"valence_offset_eV": -0.26, "conduction_offset_eV": 0.48, "work_of_separation_J_per_m2": 1.28, "shortest_distance_across_A": 2.45, "interface_dipole_eV": -1.2, "alignment": "straddling (type I), with the lower conduction edge in Si and the higher valence edge in Si"}, "standard_errors": {}, "definitions": {"valence_offset_eV": "The film's valence edge less the substrate's.", "conduction_offset_eV": "The film's conduction edge less the substrate's.", "work_of_separation_J_per_m2": "The energy to part the interface into two relaxed slabs, with the film still strained.", "shortest_distance_across_A": "The shortest distance between an atom of the substrate and one of the film.", "interface_dipole_eV": "How far joining raises the film's levels against the substrate's, from where a common vacuum level puts them."}, "search": ["the learned potential PET-MAD, with D3's dispersion, relaxed 32 placings, and has a work of separation of 1.36 J/m² for this one", "Si ends, before relaxing and in one cell of its face, in Si, Si at 0.8 Å", "SrMg₂As₂ ends, before relaxing and in one cell of its face, in Mg, As at 0.8 Å, Sr at 2.7 Å", "the far face of Si, away from the interface, is capped with hydrogen, which the count of atoms includes"], "other_endings": [], "bonding": "shortest distance across 2.45 Å (As–Si, the film's atom first); contacts within 1.17 times their covalent radii and 0.7 Å of both atoms' shortest: As–Si 2.0 per nm² at 2.45 Å, Mg–Si 5.9 per nm² at 2.67 Å", "structure": {"cell_A": [[7.681, 0.0, 0.0], [-3.84, 6.652, 0.0], [0.0, 0.0, 60.48]], "symbols": "Si Si Si Si Si Si Si Si Si Si Si Si Si Si Si Si H Si Si Si Si Si Si Si Si Si Si Si Si Si Si Si Si H Si Si Si Si Si Si Si Si Si Si Si Si Si Si Si Si H Si Si Si Si Si Si Si Si Si Si Si Si Si Si Si Si H Mg As Sr As Mg Mg As Sr As Mg Mg As Sr As Mg Mg As Sr As Mg Mg As Sr As Mg Mg As Sr As Mg Mg As Sr As Mg Mg As Sr As Mg Mg As Sr As Mg", "substrate_atoms": 68, "positions_from_the_learned_potential_A": [[0.01, 0.0, 8.36], [1.93, 1.11, 9.12], [1.93, 1.11, 11.47], [0.01, 2.22, 12.25], [-0.0, 2.22, 14.6], [0.0, 0.0, 15.38], [0.0, 0.0, 17.73], [1.92, 1.11, 18.52], [1.92, 1.11, 20.87], [0.0, 2.22, 21.65], [0.0, 2.22, 24.0], [0.0, 0.0, 24.79], [-3.83, 6.65, 27.13], [1.91, 1.13, 27.94], [1.92, 1.13, 30.31], [-0.01, 2.21, 31.2], [0.01, 0.01, 6.87], [-1.91, 3.33, 8.36], [0.01, 4.44, 9.12], [0.01, 4.44, 11.47], [-1.91, 5.55, 12.25], [-1.92, 5.54, 14.6], [-1.92, 3.33, 15.38], [-1.92, 3.33, 17.73], [-0.0, 4.43, 18.52], [-0.0, 4.43, 20.87], [-1.92, 5.54, 21.65], [-1.92, 5.54, 24.0], [-1.92, 3.33, 24.79], [5.75, 3.31, 27.13], [-0.03, 4.41, 27.94], [-0.04, 4.43, 30.31], [-1.97, 5.56, 31.05], [-1.91, 3.33, 6.87], [3.85, 0.0, 8.36], [5.77, 1.11, 9.12], [5.77, 1.11, 11.47], [3.85, 2.22, 12.25], [3.84, 2.22, 14.6], [3.84, 0.0, 15.38], [3.84, 0.0, 17.73], [5.76, 1.11, 18.52], [5.76, 1.11, 20.87], [3.84, 2.22, 21.65], [3.84, 2.22, 24.0], [3.84, 0.0, 24.79], [-0.01, 6.65, 27.16], [5.78, 1.1, 27.94], [5.75, 1.08, 30.31], [3.86, 2.24, 31.05], [3.85, 0.01, 6.87], [1.93, 3.33, 8.36], [3.85, 4.44, 9.12], [3.85, 4.44, 11.47], [1.93, 5.55, 12.25], [1.92, 5.54, 14.6], [1.92, 3.33, 15.38], [1.92, 3.33, 17.73], [3.84, 4.43, 18.52], [3.84, 4.43, 20.87], [1.92, 5.54, 21.65], [1.92, 5.54, 24.0], [1.92, 3.33, 24.79], [1.9, 3.33, 27.13], [3.83, 4.43, 27.89], [3.83, 4.43, 30.22], [1.91, 5.5, 31.05], [1.93, 3.33, 6.87], [-0.03, 2.21, 53.61], [-2.59, 6.64, 53.04], [2.54, 2.21, 51.04], [-0.02, 2.21, 49.13], [-2.58, 6.64, 48.32], [-0.02, 2.21, 46.43], [-2.58, 6.64, 45.62], [2.54, 2.21, 43.69], [-0.02, 2.21, 41.76], [-2.58, 6.64, 40.96], [-0.02, 2.21, 39.06], [-2.59, 6.65, 38.28], [2.56, 2.19, 36.33], [-0.02, 2.21, 33.62], [-2.46, 6.4, 33.54], [3.81, 4.42, 53.61], [5.09, 2.21, 53.04], [-1.3, 4.43, 51.04], [3.82, 4.42, 49.13], [5.1, 2.2, 48.32], [3.82, 4.42, 46.43], [5.1, 2.21, 45.62], [-1.3, 4.42, 43.69], [3.82, 4.42, 41.76], [5.1, 2.2, 40.96], [3.82, 4.42, 39.06], [5.11, 2.21, 38.28], [-1.3, 4.45, 36.33], [3.82, 4.42, 34.68], [4.84, 2.23, 33.54], [-0.03, 6.64, 53.61], [1.25, 4.42, 53.04], [2.54, 6.64, 51.04], [-0.02, 6.64, 49.13], [1.26, 4.42, 48.32], [-0.02, 6.64, 46.43], [1.26, 4.42, 45.62], [2.54, 6.64, 43.69], [-0.02, 6.64, 41.76], [1.26, 4.42, 40.96], [-0.02, 6.64, 39.06], [1.25, 4.41, 38.28], [2.52, 6.62, 36.33], [-0.02, 6.64, 34.62], [1.41, 4.65, 33.53]], "relaxed_positions_A": [[0.01, 0.0, 8.36], [1.93, 1.11, 9.12], [1.93, 1.11, 11.47], [0.01, 2.22, 12.25], [0.0, 2.22, 14.6], [0.0, 0.0, 15.38], [0.0, 0.0, 17.73], [1.92, 1.11, 18.52], [1.92, 1.11, 20.87], [0.0, 2.22, 21.65], [0.0, 2.22, 24.0], [0.0, 0.0, 24.79], [-3.83, 6.65, 27.14], [1.91, 1.12, 27.94], [1.91, 1.11, 30.31], [-0.01, 2.21, 31.2], [0.01, 0.01, 6.87], [-1.91, 3.33, 8.36], [0.01, 4.44, 9.12], [0.01, 4.44, 11.47], [-1.91, 5.55, 12.25], [-1.92, 5.54, 14.6], [-1.92, 3.33, 15.38], [-1.92, 3.33, 17.73], [0.0, 4.43, 18.52], [0.0, 4.43, 20.87], [-1.92, 5.54, 21.65], [-1.92, 5.54, 24.0], [-1.92, 3.33, 24.79], [5.76, 3.31, 27.14], [-0.02, 4.42, 27.94], [-0.01, 4.42, 30.31], [-1.94, 5.53, 31.0], [-1.91, 3.33, 6.87], [3.85, 0.0, 8.36], [5.77, 1.11, 9.12], [5.77, 1.11, 11.47], [3.85, 2.22, 12.25], [3.84, 2.22, 14.6], [3.84, 0.0, 15.38], [3.84, 0.0, 17.73], [5.76, 1.11, 18.52], [5.76, 1.11, 20.87], [3.84, 2.22, 21.65], [3.84, 2.22, 24.0], [3.84, 0.0, 24.79], [-0.0, 6.65, 27.18], [5.77, 1.1, 27.94], [5.76, 1.11, 30.31], [3.83, 2.23, 31.0], [3.85, 0.01, 6.87], [1.93, 3.33, 8.36], [3.85, 4.44, 9.12], [3.85, 4.44, 11.47], [1.93, 5.55, 12.25], [1.92, 5.54, 14.6], [1.92, 3.33, 15.38], [1.92, 3.33, 17.73], [3.84, 4.43, 18.52], [3.84, 4.43, 20.87], [1.92, 5.54, 21.65], [1.92, 5.54, 24.0], [1.92, 3.33, 24.79], [1.91, 3.33, 27.14], [3.84, 4.43, 27.89], [3.83, 4.43, 30.25], [1.93, 5.53, 31.0], [1.93, 3.33, 6.87], [-0.02, 2.21, 53.47], [-2.58, 6.64, 52.9], [2.54, 2.21, 50.89], [-0.02, 2.21, 48.98], [-2.58, 6.64, 48.18], [-0.02, 2.21, 46.28], [-2.58, 6.64, 45.48], [2.54, 2.21, 43.55], [-0.02, 2.21, 41.62], [-2.58, 6.64, 40.82], [-0.02, 2.21, 38.92], [-2.58, 6.65, 38.12], [2.55, 2.2, 36.19], [-0.02, 2.21, 33.65], [-2.5, 6.45, 33.45], [3.82, 4.43, 53.47], [5.1, 2.21, 52.9], [-1.3, 4.43, 50.89], [3.82, 4.43, 48.98], [5.1, 2.21, 48.18], [3.82, 4.43, 46.28], [5.1, 2.21, 45.48], [-1.3, 4.43, 43.55], [3.82, 4.43, 41.62], [5.1, 2.21, 40.82], [3.82, 4.43, 38.92], [5.11, 2.21, 38.12], [-1.29, 4.44, 36.19], [3.82, 4.43, 34.5], [4.9, 2.24, 33.45], [-0.02, 6.64, 53.47], [1.26, 4.43, 52.9], [2.54, 6.65, 50.89], [-0.02, 6.64, 48.98], [1.26, 4.42, 48.18], [-0.02, 6.64, 46.28], [1.26, 4.43, 45.48], [2.54, 6.64, 43.55], [-0.02, 6.64, 41.62], [1.26, 4.42, 40.82], [-0.02, 6.64, 38.92], [1.26, 4.42, 38.12], [2.53, 6.64, 36.19], [-0.02, 6.64, 34.39], [1.4, 4.59, 33.45]], "largest_force_eV_per_A": 0.045}, "spins_of_the_dangling_bonds": ["from a start with opposed spins, and in our DFT code's spheres, the 4 atoms with dangling bonds on Si's joining face keep 0.23 µB, of both signs, when it's bare, and next to none in the joined cell", "spin on the dangling bonds of its joining face lowers Si's bare slab by 0.21 J/m², once it's relaxed again", "starting the dangling bonds with spin lowers the joined cell by next to nothing"], "notes_on_the_results": {"warnings": ["Alone, the slab of Si isn't fully reconstructed, and only its spins keep states out of the depths of its gap. Its bare levels, the dipole and the work may therefore be far from a real surface's, and so may the line-up where the crystals hardly bond.", "The dangling bonds' spins were started only in the collinear ways that the method names, on structures that were found without them. r²SCAN often favours magnetism too much, and the real face may have none."]}, "run_times": ["structure search with the learned potential PET-MAD and D3 (113 atoms): 141 s on 16 vCPUs (Intel Xeon).", "r²SCAN+rVV10 potentials and edges of a bulk crystal in our DFT code, 2 runs (2 to 5 atoms): 5 s each on 16 vCPUs (AMD EPYC, Intel Xeon).", "HSE06 band edges of a bulk crystal in our DFT code, 2 runs (2 to 5 atoms): 6 to 12 s each on 16 vCPUs (AMD EPYC, Intel Xeon).", "r²SCAN+rVV10 relaxation of a slab in our DFT code, 3 runs (45 to 113 atoms): 45 to 383 s each on 16 vCPUs (AMD EPYC).", "r²SCAN+rVV10 single point of a slab in our DFT code, 3 runs (45 to 113 atoms): 27 to 163 s each on 16 vCPUs (AMD EPYC).", "r²SCAN+rVV10 single point of a slab, from further starts of its spins, in our DFT code, 4 runs (68 to 113 atoms): 52 to 527 s each on 16 vCPUs (AMD EPYC, Intel Xeon).", "r²SCAN+rVV10 relaxation of a slab, from further starts of its spins, in our DFT code (68 atoms): 132 s on 16 vCPUs (AMD EPYC).", "HSE06 band edges of Si, at listed points and over the zone, in our DFT code (2 atoms): 7 s on 16 vCPUs (AMD EPYC).", "HSE06 band edges of SrMg₂As₂, at listed points and over the zone, in our DFT code (5 atoms): 10 s on 16 vCPUs (AMD EPYC)."]}